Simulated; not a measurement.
{"formula": "Sc4CoRh3", "space_group": "P4/mmm", "property": "magnetocrystalline anisotropy and orbital moments", "method": {"name": "r²SCAN with spin–orbit coupling, in the projected form, by second variation, summed by tetrahedra", "program": "dft", "known_error": "On 20 ferromagnetic metals in our tests, given their measured structures and orders, it had the measured easy direction for 16 and the anisotropy constant within a factor of two for 10, but another order can reverse its sign. r²SCAN has no unique form for spins that can tilt. On 60 random magnets with small cells, in the DFT code but with smearing, older PAW data and coarser k-meshes, the spin–orbit part in its multicollinear form, which we trust less, differed from the projected form's by a median of 21%, and had the other sign for 6. In the projected form, second variation came within 10% of self-consistent runs for 56 of the 58 of those that had both."}, "notes": ["The anisotropy is for 0 K, and includes the dipolar energy. We haven't tested the orbital moments against measurements.", "An element's sites are numbered as they come in the structure.", "The remaining notes are on the crystal's structure and ground state.", "r²SCAN can give a metal moments that are too large, or that the real one lacks, and can choose the wrong order."], "caution": "The crystal's structure or ground state is in some doubt; see the notes after the results.", "values": {"anisotropy_constant_MJ_per_m3": -0.019, "anisotropy_energy_meV_per_magnetic_atom": -0.016, "easy_plane_at_right_angles_to": "c", "direction_is_clear_of_the_k_point_error": false, "orbital_moments_μB": {"spins along c": {"Sc1": -0.006, "Co": 0.042, "Rh1": 0.001, "Rh2": -0.002}, "spins along a": {"Sc1": -0.006, "Co": 0.043, "Rh1": 0.004, "Rh2": 0.003}}}, "structure": {"cell": {"a": 3.192, "c": 12.792}, "sites": [["Sc", "2g", 0, 0, 0.1203], ["Sc", "2g", 0, 0, 0.3734], ["Co", "1c", 0.5, 0.5, 0], ["Rh", "1d", 0.5, 0.5, 0.5], ["Rh", "2h", 0.5, 0.5, 0.2483]], "relaxed_in": "r²SCAN", "starting_structure": "a guess, made by putting other elements into another crystal's structure, and relaxing or resizing it with learned potentials"}, "ground_state": {"method": "r²SCAN", "program": "dft", "energy_above_hull_meV_per_atom": 0, "magnetic_order": "ferromagnetic", "kind_of_order_is_decided_in_this_method": false}, "notes_on_the_results": {"notes": ["Spin–orbit coupling is added to the collinear state by second variation. In r²SCAN the spin moments within atomic spheres are Sc1 −0.19, Co 1.28, Rh1 0.05 μB.", "The spins come out lying in the plane at right angles to c. Along c they cost 0.0158 meV per magnetic atom more, so K = −0.0194 MJ/m³, to within about 0.0386 from the k-points and how they are summed. K is too near its error, so which direction is easier isn't settled.", "In meV per magnetic atom, the energy along a less that along c is made of −0.0221 from spin–orbit coupling in second variation with smearing, +0.0100 from removing the smearing and −0.0036 from the dipolar fields between the atoms (without a sample's shape). Half the change in each element's spin–orbit energy is Sc −0.0013, Co −0.0229, Rh +0.0021. That splits what two elements cause together equally between them, and would add up to the first part if second order were exact.", "Orbital moments are means over a site's atoms, projected on orthogonalised (Löwdin) atomic orbitals, in second variation, and positive where parallel to the atom's spin.", "The dipolar part is summed over the spin density of the run without spin–orbit coupling. It leaves out each atom's field on itself, taking an atom to be all the points that lie nearest to it. With touching spheres as the atoms, it would be −0.0025 meV per magnetic atom, in place of −0.0036.", "In its projected form, r²SCAN sees the spin density only along the direction that is being tested, so a tilt of the spins away from that direction has no exchange field.", "The finest k-mesh has 2,304 points. The directions' energies are summed on it by tetrahedra, which have no smearing but converge more slowly with the k-mesh. The density, the spin and orbital moments and the elements' shares have a Gaussian smearing of 0.1 eV. The PAW data and the cutoff, of 561 eV, are the defaults of the DFT code.", "The remaining notes are on the crystal's structure and ground state.", "The magnetic order is undecided, since the lowest states are too close to rank with confidence."]}, "run_times": {"this_property": ["r²SCAN single point (8 atoms, 288 k-points, spin-polarised): 16 s on 4 vCPUs (Intel Xeon).", "NumPy and SciPy, dipolar sum over the spin density: 3 s on 4 vCPUs (Intel Xeon).", "r²SCAN single point with force-theorem magnetic anisotropy, continued from the converged state (8 atoms, 288 k-points, 2,304-point k-mesh for the non-self-consistent bands, spin-polarised): 2.0 min on 4 vCPUs (Intel Xeon).", "Together these used 9.2 vCPU-minutes."]}}